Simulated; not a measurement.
{"formula": "Y4SiTe3", "space_group": "P2/c", "property": "orbital make-up of the electronic states", "method": {"name": "r²SCAN+rVV10, with Löwdin's projections of the states", "program": "our DFT code", "known_error": "In our tests on 61 crystals, our DFT code and VASP agreed within 0.05 eV on a centre and 1 point on a share nine times in ten, but another choice of orbitals often changes a share by 10 to 60% of itself, and typically moves a centre by 0.1 eV, or by 0.3 for an early metal's d and 0.7 for a metal's p."}, "notes": ["Our DFT code projects the states on free atoms' orbitals, made orthogonal by Löwdin's method, and our own script averages over energy, so counts and shares are approximate.", "A shell's centre is the mean energy of the middle 80% of its filled states, over all its element's atoms, and its marks are the means around their 10% and 90% points. Its count includes its share of the bonds, so a formally empty shell has one too.", "Energies are from the Fermi level, and states are counted down to −17 eV. A shell may have gaps between its marks, so its centre is a mean and needn't be a level. Weight in a distant band can pull a mark far out, and the centre too.", "Densities of states are of both spins, and are converged to about 5%, except beside narrow peaks and in dips. Those at the Fermi level are averaged over about 0.1 eV, so beside a steep edge they take in its tail.", "The rest of the states lies in shells that aren't named, such as most elements' outer s, or in no orbital, as between the atoms. Most metals' empty p shells aren't projected on, so their neighbours' counts and shares take in part of that weight.", "The d shell of Y is wide enough to take in part of the neighbours' states, so its weight in the filled states and at the Fermi level can be too high.", "These states are calculated without spin–orbit coupling, which would split Te 5p."], "caution": "The crystal's structure or ground state is in some doubt; see the notes after the results.", "values": {"filled_shells": {"Y 4d": {"electrons_per_atom": 2.1, "centre_eV": -3.12, "lower_mark_eV": null, "upper_mark_eV": -0.4}, "Si 3p": {"electrons_per_atom": 3.3, "centre_eV": -2.12, "lower_mark_eV": -3.5, "upper_mark_eV": -1.7}, "Te 5s": {"electrons_per_atom": 1.6, "centre_eV": -12.58, "lower_mark_eV": -13.0, "upper_mark_eV": -12.1}, "Te 5p": {"electrons_per_atom": 4.6, "centre_eV": -4.23, "lower_mark_eV": -5.4, "upper_mark_eV": -3.0}}, "states_at_the_fermi_level_per_eV_per_atom": 0.36, "mean_states_per_eV_per_atom_in_ranges_from_the_fermi_level": {"−1.5 to 0 eV": 0.17, "−0.3 to 0 eV": 0.35, "0 to 0.3 eV": 0.37, "0 to 1.5 eV": 0.61}, "shares_at_the_fermi_level_percent": {"Y 4d": 86, "Te 5p": 6, "Si 3p": 2, "the rest": 6}, "states_at_the_fermi_level_per_eV_per_atom_of_its_element": {"Y 4d": 0.62, "Si 3p": 0.068, "Te 5s": 0.003, "Te 5p": 0.059}}, "structure": {"cell": {"a": 7.512, "b": 8.618, "c": 7.384, "beta": 109.3}, "sites": [["Y", "4g", 0.2211, 0.1121, 0.0006], ["Y", "4g", 0.2322, 0.3498, 0.4795], ["Si", "2e", 0, 0.121, 0.25], ["Te", "2e", 0, 0.6202, 0.25], ["Te", "2f", 0.5, 0.3807, 0.25], ["Te", "2f", 0.5, 0.8765, 0.25]], "relaxed_in": "r²SCAN+rVV10", "starting_structure": "a guess, made by putting other elements into another crystal's structure, and relaxing or resizing it with learned potentials"}, "ground_state": {"method": "r²SCAN+rVV10", "program": "our DFT code", "energy_above_hull_meV_per_atom": 1, "magnetic_order": "none"}, "notes_on_the_results": {"notes": ["Part of Y 4d lies far down, among the s bands, which pull its lower mark down to −8.3 eV, so that isn't given as a value.", "Within 1.5 eV of the Fermi level the density of states, per eV and atom and averaged over about 0.1 eV, is highest (1.01) at the upper end of that range. Within 1.5 eV of the Fermi level it is lowest (0.011) at −1.30 eV.", "The remaining notes are on the crystal's structure and ground state.", "Learned potentials relaxed some other structures of this formula and put them higher, and DFT didn't calculate them, so one may still be lower."]}, "run_times": {"this_property": ["Our DFT code, r²SCAN+rVV10 single point with density of states (16 atoms, 100 k-points, 800-point k-mesh for the density of states): 89 s on 16 vCPUs (AMD EPYC)."]}}